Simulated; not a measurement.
{"material": "Fm-3m KCl(110) on P-4m2 Ga₂AsP(112) [zincblende (110)]", "family": "junctions of semiconductors and insulators", "design": {"substrate": "Ga2AsP", "film": "KCl", "fit": 1}, "method": "One abrupt interface between two stoichiometric slabs in vacuum, at 0 K, with the film strained to the substrate. Indices are on the axes of each space group's standard setting. Each crystal was relaxed beforehand in r²SCAN+rVV10 in VASP. The learned potential PET-MAD ranked its faces and endings, and with D3 chose the arrangement, and but for magnetic metals and some other magnets set the film's thinning and inner displacements and each slab's far face, which DFT holds as they are. r²SCAN+rVV10 in our DFT code (PAW, 480 eV, dipole correction) relaxed up to 6 Å on each side of the interface, and the same atoms of each slab alone, for up to three pairs of endings. The values are those of the pair with the highest work of separation less the cost of its two cuts, which is the potential's less what the bare slabs gain in DFT. Band edges are those of the unstrained bulk crystals in HSE06, plus any spin–orbit shift from r²SCAN in VASP, lined up by the atoms' potentials in each slab's middle, and followed to the interface along any field there.", "check_against_measurements": {"summary": "The valence offsets were compared with published measurements on 103 pairs, whatever face was measured, and the conduction offsets on 40, many of them derived from measured gaps. They were 0.91 and 0.93 eV off (root mean square). Half of the valence offsets were within 0.38 eV, but 19 missed by over 1 eV, and the worst by 3.9 eV. Sorted afterwards, those with a face that is said to be made neutral by a partly filled plane, or with a warning of a field, did no better than predicting no change, and those with a gap of over 6 eV were about 1.2 eV off. The work and the dipole are unchecked. About a fifth of the library was added after this comparison: most of its magnets, ordered alloys and semimetals, every crystal of over 24 atoms, and those with Pr, Nd or a noble gas.", "properties": {"valence offset": {"bar": "missed, with a mean error in a change of 0.92 eV, against a bar of 0.35 and 1.76 for predicting no change", "least_change_taken_as_resolved": "0.95 eV"}, "conduction offset": {"bar": "missed, with a mean error in a change of 0.70 eV, against a bar of 0.35 and 1.42 for predicting no change", "least_change_taken_as_resolved": "0.95 eV"}}}, "known_limit": "Our DFT code often warns that a k-mesh, which is shifted off Γ, lacks the crystal's symmetry. For 107 bulk crystals with that warning, the HSE06 gaps were within 0.1 eV of VASP's. Its effect on the slabs is untested.", "warnings": ["Ga₂AsP is a small ordered cell, which stands for a crystal whose mixed atoms are usually disordered. Its gap and band edges may differ from a random one's by a few tenths of an eV.", "Nothing tests how far the two crystals would react in time, or whether this interface could be grown. Other faces, endings or oxygen contents can give very different values."], "caution": "Some of these results are doubtful; see the notes after them.", "substrate": {"formula": "Ga2AsP", "space_group": "P-4m2", "lattice_lengths_A": [3.912, 3.912, 5.561], "face": "(112)", "cells_in_the_ending": 1, "outer_planes_before_relaxing": "Ga₂AsP, Ga₂AsP at 2.0 Å", "on_the_relaxed_bare_face": "each element's outermost atom lies at a depth of 0.0 Å for As, 0.1 Å for P and 0.7 Å for Ga", "hse06_gap_eV": 1.76, "r2scan_rvv10_gap_without_spin_orbit_coupling_eV": 1.45, "spin_orbit_coupling_included": true, "bare_ionisation_energy_eV": 5.39, "bare_electron_affinity_eV": 3.63}, "film": {"formula": "KCl", "space_group": "Fm-3m", "lattice_lengths_A": [6.24, 6.24, 6.24], "face": "(110)", "cells_in_the_ending": 1, "outer_planes_before_relaxing": "KCl, KCl at 2.2 Å", "on_the_relaxed_bare_face": "each element's outermost atom lies at a depth of 0.0 Å for Cl and 0.1 Å for K", "note": "The lattice lengths are the unstrained crystal's, and the bare levels the strained film's.", "hse06_gap_eV": 6.59, "r2scan_rvv10_gap_without_spin_orbit_coupling_eV": 5.81, "spin_orbit_coupling_included": false, "bare_ionisation_energy_eV": 7.22, "bare_electron_affinity_eV": 0.63}, "fit": "3 cells of KCl(110) on 2 of Ga₂AsP(112), with [1-1-2] along [11-1], in 86.8 Å² and 150 atoms; the film is strained by +2.6% and +2.4% in the plane and −1.7% along its normal", "values": {"valence_offset_eV": -2.97, "conduction_offset_eV": 1.87, "work_of_separation_J_per_m2": 0.31, "shortest_distance_across_A": 2.32, "interface_dipole_eV": -1.14, "alignment": "straddling (type I), with the lower conduction edge in Ga₂AsP and the higher valence edge in Ga₂AsP"}, "standard_errors": {}, "definitions": {"valence_offset_eV": "The film's valence edge less the substrate's.", "conduction_offset_eV": "The film's conduction edge less the substrate's.", "work_of_separation_J_per_m2": "The energy to part the interface into two relaxed slabs, with the film still strained.", "shortest_distance_across_A": "The shortest distance between an atom of the substrate and one of the film.", "interface_dipole_eV": "How far joining raises the film's levels against the substrate's, from where a common vacuum level puts them."}, "search": ["the learned potential PET-MAD, with D3's dispersion, relaxed 32 placings, and has a work of separation of 0.30 J/m² for this one", "Ga₂AsP ends, before relaxing and in one cell of its face, in Ga₂AsP, Ga₂AsP at 2.0 Å", "KCl ends, before relaxing and in one cell of its face, in KCl, KCl at 2.2 Å", "Ga₂AsP's indices are on its ordered cell's axes, and its (112) is the (110) face of its parent zincblende"], "other_endings": [], "bonding": "shortest distance across 2.32 Å (Cl–Ga, the film's atom first); contacts within 1.17 times their covalent radii and 0.7 Å of both atoms' shortest: Cl–Ga 1.2 per nm² at 2.32 Å, K–P 2.3 per nm² at 3.28–3.37 Å, K–As 2.3 per nm² at 3.61–3.76 Å, K–Ga 1.2 per nm² at 3.65 Å", "structure": {"cell_A": [[0.0, 7.845, 0.0], [-11.065, 0.0, 0.0], [0.0, 0.0, 56.0]], "symbols": "Ga As P Ga Ga As P Ga Ga As P Ga Ga As P Ga Ga As P Ga Ga As P Ga Ga As P Ga Ga As P Ga Ga As P Ga Ga As P Ga Ga As P Ga Ga As P Ga Ga As P Ga Ga As P Ga Ga As P Ga Ga As P Ga Ga As P Ga Ga As P Ga Ga As P Ga Ga As P Ga Ga As P Ga Ga As P Ga Ga As P Ga Ga As P Ga K Cl K Cl K Cl K Cl K Cl K Cl K Cl K Cl K Cl K Cl K Cl K Cl K Cl K Cl K Cl K Cl K Cl K Cl K Cl K Cl K Cl K Cl K Cl K Cl K Cl K Cl K Cl", "substrate_atoms": 96, "positions_from_the_learned_potential_A": [[-3.71, 3.82, 7.66], [-2.58, 5.83, 6.99], [-2.62, 1.84, 7.11], [-3.8, 7.78, 7.7], [-1.37, 1.84, 9.13], [-5.54, 3.85, 9.22], [-5.54, 7.76, 9.26], [-1.41, 5.85, 9.16], [-4.12, 7.74, 11.18], [-2.74, 1.89, 11.17], [-2.75, 5.8, 11.16], [-4.15, 3.88, 11.22], [-1.38, 5.77, 13.11], [-5.53, 7.76, 13.14], [-5.53, 3.84, 13.14], [-1.38, 1.92, 13.18], [-4.15, 3.82, 15.07], [-2.77, 5.81, 15.1], [-2.77, 1.89, 15.1], [-4.15, 7.81, 15.14], [-1.38, 1.87, 17.03], [-5.53, 3.86, 17.06], [-5.53, 7.78, 17.06], [-1.38, 5.86, 17.1], [-4.15, 7.76, 18.99], [-2.77, 1.91, 19.03], [-2.77, 5.83, 19.03], [-4.15, 3.91, 19.06], [-1.38, 5.81, 20.95], [-5.53, 7.8, 20.99], [-5.53, 3.88, 20.99], [-1.38, 1.96, 21.02], [-4.15, 3.86, 22.91], [-2.77, 5.85, 22.95], [-2.77, 1.93, 22.95], [-4.15, 0.0, 22.98], [-1.38, 1.89, 24.86], [-5.51, 3.88, 24.91], [-5.53, 7.81, 24.93], [-1.35, 5.9, 24.9], [-4.23, 7.76, 26.94], [-2.83, 1.9, 26.84], [-2.78, 5.88, 26.81], [-4.14, 3.95, 26.93], [-1.04, 5.83, 28.35], [-5.39, 7.78, 29.12], [-5.34, 3.97, 28.93], [-0.99, 1.92, 28.33], [-9.24, 3.82, 7.66], [-8.11, 5.83, 6.99], [-8.15, 1.84, 7.11], [-9.33, 7.78, 7.7], [-6.9, 1.84, 9.13], [-0.01, 3.85, 9.22], [-0.0, 7.76, 9.26], [-6.94, 5.85, 9.16], [-9.65, 7.74, 11.18], [-8.27, 1.89, 11.17], [-8.28, 5.8, 11.16], [-9.68, 3.88, 11.22], [-6.92, 5.77, 13.11], [-11.07, 7.76, 13.14], [-0.0, 3.84, 13.14], [-6.92, 1.92, 13.18], [-9.68, 3.82, 15.07], [-8.3, 5.81, 15.1], [-8.3, 1.89, 15.1], [-9.68, 7.81, 15.14], [-6.92, 1.87, 17.03], [-0.0, 3.86, 17.06], [-11.07, 7.78, 17.06], [-6.92, 5.86, 17.1], [-9.68, 7.76, 18.99], [-8.3, 1.91, 19.03], [-8.3, 5.83, 19.03], [-9.68, 3.91, 19.06], [-6.92, 5.81, 20.95], [-11.07, 7.8, 20.99], [-0.0, 3.88, 20.99], [-6.92, 1.96, 21.02], [-9.68, 3.86, 22.91], [-8.3, 5.85, 22.95], [-8.3, 1.93, 22.95], [-9.68, 0.0, 22.98], [-6.92, 1.9, 24.89], [-11.05, 3.88, 24.91], [-11.03, 7.83, 24.93], [-6.9, 5.88, 24.91], [-9.67, 7.8, 26.91], [-8.25, 1.93, 26.93], [-8.31, 5.85, 26.83], [-9.66, 3.9, 26.93], [-6.58, 5.84, 28.38], [-10.9, 7.78, 29.06], [-10.99, 3.89, 28.9], [-6.66, 2.02, 28.79], [-0.51, 2.5, 48.96], [-9.72, 5.11, 49.01], [-0.5, 6.43, 46.95], [-2.35, 3.81, 46.94], [-0.5, 2.5, 44.74], [-9.72, 5.12, 44.74], [-0.5, 6.42, 42.57], [-2.35, 3.81, 42.57], [-0.5, 2.5, 40.4], [-9.72, 5.12, 40.4], [-0.5, 6.42, 38.23], [-2.35, 3.81, 38.23], [-0.51, 2.53, 36.03], [-9.71, 5.1, 36.12], [-0.56, 6.48, 34.01], [-2.44, 3.86, 33.78], [-0.22, 2.48, 31.85], [-9.86, 5.09, 32.14], [-4.19, 5.12, 48.96], [-2.35, 7.73, 49.01], [-4.18, 1.2, 46.95], [-6.03, 6.43, 46.94], [-4.19, 5.12, 44.74], [-2.35, 7.73, 44.74], [-4.19, 1.2, 42.57], [-6.03, 6.42, 42.57], [-4.19, 5.12, 40.4], [-2.35, 7.73, 40.4], [-4.19, 1.2, 38.23], [-6.03, 6.42, 38.23], [-4.19, 5.13, 36.03], [-2.39, 7.76, 36.12], [-4.14, 1.2, 33.9], [-6.0, 6.42, 33.73], [-3.91, 5.56, 31.54], [-2.2, 0.13, 31.92], [-7.88, 7.73, 48.96], [-6.03, 2.5, 49.01], [-7.87, 3.81, 46.95], [-9.72, 1.2, 46.94], [-7.88, 7.73, 44.74], [-6.03, 2.5, 44.74], [-7.88, 3.81, 42.57], [-9.72, 1.2, 42.57], [-7.88, 7.73, 40.4], [-6.03, 2.5, 40.4], [-7.88, 3.81, 38.23], [-9.72, 1.2, 38.23], [-7.85, 7.68, 36.07], [-6.02, 2.5, 36.0], [-7.89, 3.77, 33.87], [-9.64, 1.13, 33.99], [-8.2, 7.39, 31.66], [-7.85, 2.34, 30.75]], "relaxed_positions_A": [[-3.71, 3.82, 7.66], [-2.58, 5.83, 6.99], [-2.62, 1.84, 7.11], [-3.8, 7.78, 7.7], [-1.37, 1.84, 9.13], [-5.54, 3.85, 9.22], [-5.54, 7.76, 9.26], [-1.41, 5.85, 9.16], [-4.12, 7.74, 11.18], [-2.74, 1.89, 11.17], [-2.75, 5.8, 11.16], [-4.15, 3.88, 11.22], [-1.38, 5.77, 13.11], [-5.53, 7.76, 13.14], [-5.53, 3.84, 13.14], [-1.38, 1.92, 13.18], [-4.15, 3.82, 15.07], [-2.77, 5.81, 15.1], [-2.77, 1.89, 15.1], [-4.15, 7.81, 15.14], [-1.38, 1.87, 17.03], [-5.53, 3.86, 17.06], [-5.53, 7.78, 17.06], [-1.38, 5.86, 17.1], [-4.15, 7.76, 18.99], [-2.77, 1.91, 19.03], [-2.77, 5.83, 19.03], [-4.15, 3.91, 19.06], [-1.38, 5.81, 20.95], [-5.53, 7.8, 20.99], [-5.53, 3.88, 20.99], [-1.38, 1.96, 21.02], [-4.15, 3.86, 22.91], [-2.77, 5.85, 22.95], [-2.77, 1.93, 22.95], [-4.15, 0.0, 22.98], [-1.39, 1.89, 24.86], [-5.51, 3.88, 24.92], [-5.54, 7.82, 24.93], [-1.35, 5.9, 24.91], [-4.24, 7.76, 26.94], [-2.83, 1.9, 26.84], [-2.78, 5.89, 26.82], [-4.13, 3.95, 26.94], [-1.05, 5.85, 28.36], [-5.38, 7.78, 29.12], [-5.34, 3.97, 28.95], [-0.98, 1.92, 28.34], [-9.24, 3.82, 7.66], [-8.11, 5.83, 6.99], [-8.15, 1.84, 7.11], [-9.33, 7.78, 7.7], [-6.9, 1.84, 9.13], [-0.01, 3.85, 9.22], [-0.0, 7.76, 9.26], [-6.94, 5.85, 9.16], [-9.65, 7.74, 11.18], [-8.27, 1.89, 11.17], [-8.28, 5.8, 11.16], [-9.68, 3.88, 11.22], [-6.92, 5.77, 13.11], [-11.07, 7.76, 13.14], [0.0, 3.84, 13.14], [-6.92, 1.92, 13.18], [-9.68, 3.82, 15.07], [-8.3, 5.81, 15.1], [-8.3, 1.89, 15.1], [-9.68, 7.81, 15.14], [-6.92, 1.87, 17.03], [0.0, 3.86, 17.06], [-11.07, 7.78, 17.06], [-6.92, 5.86, 17.1], [-9.68, 7.76, 18.99], [-8.3, 1.91, 19.03], [-8.3, 5.83, 19.03], [-9.68, 3.91, 19.06], [-6.92, 5.81, 20.95], [-11.07, 7.8, 20.99], [0.0, 3.88, 20.99], [-6.92, 1.96, 21.02], [-9.68, 3.86, 22.91], [-8.3, 5.85, 22.95], [-8.3, 1.93, 22.95], [-9.68, 0.0, 22.98], [-6.93, 1.9, 24.89], [-11.05, 3.88, 24.92], [-11.03, 7.83, 24.93], [-6.9, 5.88, 24.92], [-9.68, 7.8, 26.92], [-8.24, 1.92, 26.93], [-8.32, 5.85, 26.84], [-9.66, 3.9, 26.95], [-6.57, 5.84, 28.38], [-10.88, 7.78, 29.08], [-10.99, 3.9, 28.92], [-6.65, 2.02, 28.79], [-0.51, 2.5, 48.96], [-9.72, 5.11, 49.01], [-0.5, 6.43, 46.94], [-2.35, 3.81, 46.93], [-0.5, 2.5, 44.73], [-9.72, 5.11, 44.73], [-0.5, 6.42, 42.56], [-2.35, 3.81, 42.56], [-0.5, 2.5, 40.39], [-9.72, 5.11, 40.39], [-0.5, 6.42, 38.22], [-2.35, 3.81, 38.22], [-0.51, 2.53, 36.03], [-9.71, 5.1, 36.11], [-0.56, 6.48, 34.01], [-2.44, 3.86, 33.78], [-0.23, 2.48, 31.86], [-9.87, 5.09, 32.14], [-4.19, 5.12, 48.96], [-2.35, 7.73, 49.01], [-4.19, 1.2, 46.94], [-6.04, 6.43, 46.93], [-4.19, 5.11, 44.73], [-2.35, 7.73, 44.73], [-4.19, 1.19, 42.56], [-6.03, 6.42, 42.56], [-4.19, 5.11, 40.39], [-2.35, 7.73, 40.39], [-4.19, 1.19, 38.22], [-6.03, 6.42, 38.22], [-4.2, 5.13, 36.03], [-2.4, 7.76, 36.11], [-4.14, 1.21, 33.89], [-6.0, 6.42, 33.73], [-3.91, 5.56, 31.56], [-2.2, 0.14, 31.9], [-7.88, 7.73, 48.96], [-6.04, 2.5, 49.01], [-7.87, 3.81, 46.94], [-9.72, 1.2, 46.93], [-7.88, 7.73, 44.73], [-6.03, 2.5, 44.73], [-7.88, 3.81, 42.56], [-9.72, 1.19, 42.56], [-7.88, 7.73, 40.39], [-6.03, 2.5, 40.39], [-7.88, 3.81, 38.22], [-9.72, 1.19, 38.22], [-7.85, 7.68, 36.06], [-6.02, 2.5, 36.0], [-7.89, 3.77, 33.87], [-9.63, 1.13, 34.0], [-8.18, 7.39, 31.67], [-7.86, 2.34, 30.74]], "largest_force_eV_per_A": 0.011}, "notes_on_the_results": {"warnings": ["The joined cell has rearranged, moving an atom of Cl in KCl by 2.1 Å, and another search could end elsewhere."]}, "run_times": ["structure search with the learned potential PET-MAD and D3 (150 atoms): 249 s on 16 vCPUs (AMD EPYC).", "r²SCAN+rVV10 potentials and edges of a bulk crystal in our DFT code, 2 runs (2 to 4 atoms): 7 to 8 s each on 16 vCPUs (AMD EPYC, Intel Xeon).", "HSE06 band edges of a bulk crystal in our DFT code, 2 runs (2 to 4 atoms): 6 to 7 s each on 16 vCPUs (AMD EPYC).", "r²SCAN+rVV10 relaxation of a slab in our DFT code, 3 runs (54 to 150 atoms): 31 to 325 s each on 16 vCPUs (AMD EPYC, Intel Xeon).", "r²SCAN+rVV10 single point of a slab in our DFT code, 3 runs (54 to 150 atoms): 36 to 285 s each on 16 vCPUs (AMD EPYC, Intel Xeon)."]}